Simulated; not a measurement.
{"material": "P-42₁c Pd₄S(100) on P-4m2 AlGaAs₂(112) [zincblende (110)]", "family": "metals on semiconductors and insulators", "design": {"substrate": "AlGaAs2", "film": "Pd4S", "fit": 1}, "method": "One abrupt interface between two stoichiometric slabs in vacuum, at 0 K, with the film strained to the substrate. Indices are on the axes of each space group's standard setting. Each crystal was relaxed beforehand in r²SCAN+rVV10 in VASP. The learned potential PET-MAD ranked its faces and endings, and with D3 chose the arrangement, and but for magnetic metals and some other magnets set the film's thinning and inner displacements and each slab's far face, which DFT holds as they are. r²SCAN+rVV10 in our DFT code (PAW, 480 eV, dipole correction) relaxed up to 6 Å on each side of the interface, and the same atoms of each slab alone, for up to three pairs of endings. The values are those of the pair with the highest work of separation less the cost of its two cuts, which is the potential's less what the bare slabs gain in DFT. Band edges are those of the unstrained bulk crystals in HSE06, plus any spin–orbit shift from r²SCAN in VASP, lined up by the atoms' potentials in each slab's middle, and followed to the interface along any field there.", "check_against_measurements": {"summary": "The barriers were compared with published measurements on 249 pairs, whatever face was measured and with a pair's two barriers related by its measured gap, and were 0.45 eV off for electrons and 0.53 for holes (root mean square), with the largest misses on wide gaps. Their differences between two substrates under one metal beat predicting none, though for electrons only narrowly without the gaps of over 5 eV, but those between two metals on one substrate didn't: they were 0.44 eV off against 0.38, though 70% of those measured at 0.2 eV or more had the right sign. The works were compared with those of 62 pairs, mostly from liquid drops on ceramics or glass and then raised by 28% (the median by which the solid metals' calculated surface energies exceed their liquids' measured surface tensions), and were 0.76 J/m² too high on average, most of all on nitrides, SiC and diamond, and their differences were worse than predicting none (1.04 against 0.54 J/m²). The dipole is unchecked. Where two metals' barriers were calculated to differ by 0.65 eV or more, the measured difference was typically a third of that, so a ranking of metals is the calculation's, and may not hold in real contacts. The 25 electron barriers that were calculated at 0.6 eV or less, with 1.5 eV or more for holes, were 0.5 eV too low on average. About a fifth of the library was added after this comparison: most of its magnets, ordered alloys and semimetals, every crystal of over 24 atoms, and those with Pr, Nd or a noble gas. Eleven electron barriers with those metals, seven of them Cr's, were then 0.77 eV off, or 0.43 without Cr on BN, which was 2.2 eV too low. Three more were stopped unfinished.", "properties": {"electron barrier": {"bar": "missed, with an error in a change of substrate of 0.63 eV, against a bar of 0.40 and 1.31 for predicting no change", "least_change_taken_as_resolved": "0.65 eV"}, "hole barrier": {"bar": "missed, with an error in a change of substrate of 0.80 eV, against a bar of 0.40 and 1.71 for predicting no change", "least_change_taken_as_resolved": "0.8 eV"}}, "failed": {"a barrier's change between two metals on one substrate": "an error of 0.44 eV, against a bar of 0.40 and 0.38 for predicting no change", "work of separation": "an error in a change of 1.04 J/m², against a bar of 0.45 and 0.54 for predicting no change"}}, "known_limit": "Against measurements of liquid metals on crystals with a gap, this method's works of separation did worse than predicting no change. They are those of ideal, clean faces, and can be many times the measured ones, above all on diamond, SiC and nitrides.", "warnings": ["AlGaAs₂ is a small ordered cell, which stands for a crystal whose mixed atoms are usually disordered. Its gap and band edges may differ from a random one's by a few tenths of an eV.", "Nothing tests how far the two crystals would react in time, or whether this interface could be grown. Other faces, endings or oxygen contents can give very different values."], "caution": "Some of these results are doubtful; see the notes after them.", "substrate": {"formula": "AlGaAs2", "space_group": "P-4m2", "lattice_lengths_A": [3.996, 3.996, 5.672], "face": "(112)", "cells_in_the_ending": 1, "outer_planes_before_relaxing": "AlGaAs₂, AlGaAs₂ at 2.0 Å", "on_the_relaxed_bare_face": "each element's outermost atom lies at a depth of 0.0 Å for As, 0.7 Å for Ga and 0.7 Å for Al", "hse06_gap_eV": 1.75, "r2scan_rvv10_gap_without_spin_orbit_coupling_eV": 1.46, "spin_orbit_coupling_included": true, "bare_ionisation_energy_eV": 5.46, "bare_electron_affinity_eV": 3.71}, "film": {"formula": "Pd4S", "space_group": "P-42_1c", "lattice_lengths_A": [5.136, 5.136, 5.599], "face": "(100)", "cells_in_the_ending": 1, "outer_planes_before_relaxing": "Pd, Pd₂ at 0.5 Å, Pd at 1.1 Å, S at 1.8 Å", "on_the_relaxed_bare_face": "each element's outermost atom lies at a depth of 0.0 Å for Pd and 1.0 Å for S", "note": "The lattice lengths are the unstrained crystal's, and the bare levels the strained film's.", "bare_work_function_eV": 5.03}, "fit": "3 cells of Pd₄S(100) on 2 of AlGaAs₂(112), with [001] along [1-10], in 90.5 Å² and 163 atoms; the film is strained by +3.9% and +0.9% in the plane and −2.3% along its normal", "values": {"electron_barrier_eV": 1.0, "hole_barrier_eV": 0.75, "work_of_separation_J_per_m2": 2.43, "shortest_distance_across_A": 2.38, "interface_dipole_eV": 0.31}, "standard_errors": {}, "definitions": {"electron_barrier_eV": "The substrate's conduction edge less the Fermi level.", "hole_barrier_eV": "The Fermi level less the substrate's valence edge.", "work_of_separation_J_per_m2": "The energy to part the interface into two relaxed slabs, with the film still strained.", "shortest_distance_across_A": "The shortest distance between an atom of the substrate and one of the film.", "interface_dipole_eV": "How far joining raises the film's levels against the substrate's, from where a common vacuum level puts them."}, "search": ["the learned potential PET-MAD, with D3's dispersion, relaxed 64 placings of 2 pairs of endings, and has a work of separation of 2.30 J/m² for this one", "AlGaAs₂ ends, before relaxing and in one cell of its face, in AlGaAs₂, AlGaAs₂ at 2.0 Å", "Pd₄S ends, before relaxing and in one cell of its face, in Pd, Pd₂ at 0.5 Å, Pd at 1.1 Å, S at 1.8 Å", "AlGaAs₂'s indices are on its ordered cell's axes, and its (112) is the (110) face of its parent zincblende"], "other_endings": ["in the same DFT with Pd₄S ending in S, Pd at 0.8 Å, Pd₂ at 1.3 Å, Pd at 1.8 Å, which ranks 1.07 J/m² behind: electron barrier 1.22 eV, hole barrier 0.53 eV, dipole +0.59 eV and work of separation 1.34 J/m², with a bare work function of 5.53 eV for Pd₄S and S–Al nearest across (its joined cell's furthest atom, of Pd, moved 0.90 Å; less sure, for a slab that may have changed form)"], "bonding": "shortest distance across 2.38 Å (Pd–Al, the film's atom first); contacts within 1.17 times their covalent radii and 0.7 Å of both atoms' shortest: Pd–Al 6.6 per nm² at 2.38–2.63 Å, Pd–As 13.3 per nm² at 2.41–2.53 Å, Pd–Ga 8.8 per nm² at 2.45–2.67 Å", "structure": {"cell_A": [[5.651, 0.0, 0.0], [0.0, 16.013, 0.0], [0.0, 0.0, 48.0]], "symbols": "As Ga Al As As Ga Al As As Ga Al As As Ga Al As As Ga Al As As Ga Al As As Ga Al As As Ga Al As As Ga Al As As Ga Al As As Ga Al As As Ga Al As As Ga Al As As Ga Al As As Ga Al As As Ga Al As As Ga Al As As Ga Al As As Ga Al As As Ga Al As As Ga Al As As Ga Al As S Pd Pd Pd Pd S Pd Pd Pd Pd S Pd Pd Pd Pd S Pd Pd Pd Pd S Pd Pd Pd Pd S Pd Pd Pd Pd S Pd Pd Pd Pd S Pd Pd Pd Pd S Pd Pd Pd Pd S Pd Pd Pd Pd S Pd Pd Pd Pd S Pd Pd Pd Pd S Pd Pd Pd Pd S Pd Pd Pd Pd S Pd Pd Pd Pd", "substrate_atoms": 88, "positions_from_the_learned_potential_A": [[4.04, 1.96, 7.33], [5.23, 3.95, 8.02], [5.23, 7.97, 8.01], [4.07, 5.96, 7.34], [1.42, 7.96, 9.58], [2.84, 1.95, 9.49], [2.84, 5.96, 9.47], [1.42, 3.96, 9.59], [4.21, 5.95, 11.54], [5.63, 7.95, 11.58], [5.64, 3.96, 11.59], [4.22, 1.96, 11.56], [1.41, 3.95, 13.57], [2.83, 5.95, 13.57], [2.83, 1.95, 13.57], [1.41, 7.96, 13.57], [4.24, 1.96, 15.57], [0.0, 3.96, 15.57], [0.0, 7.96, 15.57], [4.24, 5.96, 15.57], [1.41, 7.97, 17.57], [2.83, 1.96, 17.57], [2.83, 5.97, 17.57], [1.41, 3.97, 17.57], [4.24, 5.97, 19.57], [0.0, 7.98, 19.57], [0.0, 3.97, 19.57], [4.24, 1.97, 19.57], [1.41, 3.98, 21.57], [2.83, 5.98, 21.57], [2.83, 1.98, 21.57], [1.41, 7.99, 21.58], [4.23, 1.97, 23.6], [5.63, 3.95, 23.51], [5.64, 8.0, 23.56], [4.29, 5.98, 23.54], [1.45, 7.95, 25.53], [2.84, 1.96, 25.63], [2.85, 5.97, 25.46], [1.42, 3.98, 25.45], [3.77, 5.62, 27.74], [0.62, 15.75, 27.84], [0.38, 4.32, 27.59], [3.48, 1.99, 28.09], [4.04, 9.97, 7.33], [5.23, 11.96, 8.02], [5.23, 15.98, 8.01], [4.07, 13.96, 7.34], [1.42, 15.96, 9.58], [2.84, 9.96, 9.49], [2.84, 13.97, 9.47], [1.42, 11.97, 9.59], [4.21, 13.96, 11.54], [5.63, 15.96, 11.58], [5.64, 11.97, 11.59], [4.22, 9.97, 11.56], [1.41, 11.96, 13.57], [2.83, 13.96, 13.57], [2.83, 9.96, 13.57], [1.41, 15.96, 13.57], [4.24, 9.96, 15.57], [0.0, 11.97, 15.57], [0.0, 15.97, 15.57], [4.24, 13.97, 15.57], [1.41, 15.97, 17.57], [2.83, 9.97, 17.57], [2.83, 13.97, 17.57], [1.41, 11.98, 17.57], [4.24, 13.98, 19.57], [5.65, 15.98, 19.57], [0.0, 11.98, 19.57], [4.24, 9.98, 19.57], [1.41, 11.99, 21.57], [2.83, 13.99, 21.57], [2.83, 9.99, 21.57], [1.41, 15.99, 21.58], [4.23, 9.99, 23.59], [0.02, 11.97, 23.6], [5.62, 15.98, 23.56], [4.24, 13.97, 23.56], [1.4, 0.01, 25.53], [2.82, 9.99, 25.61], [2.74, 13.99, 25.48], [1.38, 11.98, 25.65], [4.31, 14.23, 27.3], [1.02, 7.57, 27.89], [0.03, 12.13, 27.74], [4.2, 10.11, 27.67], [2.03, 8.07, 40.67], [3.84, 6.99, 39.67], [1.06, 6.27, 39.56], [0.26, 8.93, 39.4], [3.04, 9.64, 39.28], [4.9, 10.74, 38.38], [2.45, 7.49, 37.47], [5.25, 7.4, 37.08], [1.07, 10.17, 36.89], [3.79, 9.92, 36.57], [1.39, 8.21, 35.65], [3.42, 6.79, 34.99], [0.6, 6.36, 34.59], [5.19, 9.04, 34.43], [2.44, 9.52, 34.16], [4.32, 10.9, 33.26], [2.43, 6.93, 32.47], [5.16, 7.36, 31.96], [0.53, 10.14, 31.98], [3.38, 9.54, 31.57], [1.41, 8.29, 30.95], [2.78, 6.74, 29.66], [5.62, 5.93, 29.37], [5.2, 8.8, 29.45], [2.33, 9.37, 28.99], [2.03, 2.73, 40.67], [3.84, 1.65, 39.67], [1.06, 0.93, 39.56], [0.26, 3.59, 39.4], [3.04, 4.3, 39.28], [4.9, 5.4, 38.38], [2.45, 2.16, 37.47], [5.25, 2.06, 37.08], [1.07, 4.83, 36.89], [3.79, 4.58, 36.57], [1.39, 2.88, 35.65], [3.42, 1.45, 34.99], [0.6, 1.03, 34.59], [5.19, 3.7, 34.43], [2.45, 4.16, 34.12], [4.33, 5.59, 33.26], [2.56, 1.58, 32.36], [5.29, 2.11, 32.09], [0.62, 4.85, 31.93], [3.49, 4.33, 31.51], [1.51, 3.01, 30.97], [4.61, 0.5, 29.62], [1.79, 0.94, 29.61], [5.23, 3.1, 29.46], [2.42, 4.0, 28.97], [2.03, 13.41, 40.67], [3.84, 12.32, 39.67], [1.06, 11.6, 39.56], [0.26, 14.26, 39.4], [3.04, 14.97, 39.28], [4.9, 0.07, 38.38], [2.45, 12.83, 37.47], [5.25, 12.74, 37.08], [1.07, 15.5, 36.89], [3.79, 15.26, 36.57], [1.39, 13.55, 35.65], [3.42, 12.13, 34.99], [0.6, 11.7, 34.59], [5.19, 14.38, 34.43], [2.43, 14.85, 34.15], [4.33, 0.25, 33.26], [2.53, 12.2, 32.37], [5.26, 12.76, 32.09], [0.6, 15.57, 31.9], [3.46, 14.9, 31.57], [1.5, 13.68, 31.01], [4.1, 11.53, 29.74], [1.34, 11.67, 29.75], [5.37, 13.94, 29.54], [2.54, 14.24, 28.98]], "relaxed_positions_A": [[4.04, 1.96, 7.33], [5.23, 3.95, 8.02], [5.23, 7.97, 8.01], [4.07, 5.96, 7.34], [1.42, 7.96, 9.58], [2.84, 1.95, 9.49], [2.84, 5.96, 9.47], [1.42, 3.96, 9.59], [4.21, 5.95, 11.54], [5.63, 7.95, 11.58], [5.64, 3.96, 11.59], [4.22, 1.96, 11.56], [1.41, 3.95, 13.57], [2.83, 5.95, 13.57], [2.83, 1.95, 13.57], [1.41, 7.96, 13.57], [4.24, 1.96, 15.57], [0.0, 3.96, 15.57], [0.0, 7.96, 15.57], [4.24, 5.96, 15.57], [1.41, 7.97, 17.57], [2.83, 1.96, 17.57], [2.83, 5.97, 17.57], [1.41, 3.97, 17.57], [4.24, 5.97, 19.57], [0.0, 7.98, 19.57], [0.0, 3.97, 19.57], [4.24, 1.97, 19.57], [1.41, 3.98, 21.57], [2.83, 5.98, 21.57], [2.83, 1.98, 21.57], [1.41, 7.99, 21.58], [4.23, 1.96, 23.59], [5.62, 3.94, 23.5], [5.65, 7.99, 23.58], [4.29, 5.97, 23.54], [1.5, 7.93, 25.53], [2.86, 1.95, 25.63], [2.87, 5.92, 25.49], [1.43, 3.95, 25.43], [3.75, 5.58, 27.81], [0.64, 15.74, 27.87], [0.43, 4.26, 27.59], [3.56, 2.02, 28.05], [4.04, 9.97, 7.33], [5.23, 11.96, 8.02], [5.23, 15.98, 8.01], [4.07, 13.96, 7.34], [1.42, 15.96, 9.58], [2.84, 9.96, 9.49], [2.84, 13.97, 9.47], [1.42, 11.97, 9.59], [4.21, 13.96, 11.54], [5.63, 15.96, 11.58], [5.64, 11.97, 11.59], [4.22, 9.97, 11.56], [1.41, 11.96, 13.57], [2.83, 13.96, 13.57], [2.83, 9.96, 13.57], [1.41, 15.96, 13.57], [4.24, 9.96, 15.57], [0.0, 11.97, 15.57], [0.0, 15.97, 15.57], [4.24, 13.97, 15.57], [1.41, 15.97, 17.57], [2.83, 9.97, 17.57], [2.83, 13.97, 17.57], [1.41, 11.98, 17.57], [4.24, 13.98, 19.57], [5.65, 15.98, 19.57], [0.0, 11.98, 19.57], [4.24, 9.98, 19.57], [1.41, 11.99, 21.57], [2.83, 13.99, 21.57], [2.83, 9.99, 21.57], [1.41, 15.99, 21.58], [4.24, 9.98, 23.6], [0.02, 11.97, 23.61], [5.63, 15.98, 23.57], [4.24, 13.97, 23.55], [1.41, 0.01, 25.55], [2.84, 10.0, 25.63], [2.77, 13.99, 25.49], [1.38, 11.98, 25.66], [4.31, 14.21, 27.33], [0.98, 7.66, 27.88], [0.06, 12.09, 27.78], [4.17, 10.12, 27.73], [2.02, 8.08, 40.71], [3.83, 7.0, 39.71], [1.05, 6.28, 39.6], [0.24, 8.94, 39.44], [3.03, 9.65, 39.32], [4.89, 10.76, 38.42], [2.44, 7.51, 37.51], [5.23, 7.41, 37.12], [1.06, 10.18, 36.93], [3.78, 9.93, 36.61], [1.37, 8.23, 35.69], [3.4, 6.8, 35.03], [0.58, 6.38, 34.63], [5.18, 9.05, 34.47], [2.39, 9.54, 34.19], [4.31, 10.93, 33.3], [2.39, 6.94, 32.51], [5.14, 7.39, 32.01], [0.52, 10.17, 31.98], [3.38, 9.56, 31.63], [1.38, 8.3, 30.99], [2.7, 6.71, 29.69], [5.64, 5.92, 29.34], [5.12, 8.73, 29.49], [2.3, 9.37, 29.08], [2.02, 2.74, 40.71], [3.83, 1.66, 39.71], [1.05, 0.94, 39.6], [0.24, 3.6, 39.44], [3.03, 4.31, 39.32], [4.89, 5.42, 38.42], [2.44, 2.17, 37.51], [5.23, 2.08, 37.12], [1.06, 4.84, 36.93], [3.78, 4.6, 36.61], [1.37, 2.89, 35.69], [3.4, 1.47, 35.03], [0.58, 1.04, 34.63], [5.18, 3.71, 34.47], [2.41, 4.18, 34.16], [4.33, 5.61, 33.31], [2.5, 1.58, 32.44], [5.23, 2.14, 32.14], [0.56, 4.86, 31.94], [3.44, 4.36, 31.54], [1.49, 3.02, 31.03], [4.63, 0.53, 29.61], [1.81, 1.06, 29.58], [5.23, 3.14, 29.5], [2.42, 3.96, 29.02], [2.02, 13.42, 40.71], [3.83, 12.34, 39.71], [1.05, 11.62, 39.6], [0.24, 14.28, 39.44], [3.03, 14.99, 39.32], [4.89, 0.08, 38.42], [2.44, 12.84, 37.51], [5.23, 12.75, 37.12], [1.06, 15.52, 36.93], [3.78, 15.27, 36.61], [1.37, 13.56, 35.69], [3.4, 12.14, 35.03], [0.58, 11.72, 34.63], [5.18, 14.39, 34.47], [2.4, 14.87, 34.16], [4.33, 0.27, 33.3], [2.48, 12.23, 32.45], [5.22, 12.81, 32.14], [0.59, 15.6, 31.93], [3.46, 14.97, 31.59], [1.5, 13.72, 31.03], [4.17, 11.53, 29.84], [1.43, 11.73, 29.78], [5.35, 13.94, 29.55], [2.54, 14.33, 29.02]], "largest_force_eV_per_A": 0.032}, "notes_on_the_results": {"warnings": ["The joined cell has rearranged, moving an atom of Pd in Pd₄S by 1.6 Å, and another search could end elsewhere.", "The crystals have begun to react or mix, and the values include that. These atoms have lost at least half of their shortest bonds to their own crystal, and are bonded to the other: 1 As of AlGaAs₂ (from Ga to Pd), 1 Ga of AlGaAs₂ (from As to Pd) and 1 Pd of Pd₄S (from S to Al).", "In the joined cell, through much of the slab of Pd₄S, some distances between neighbours have changed by about 0.5 Å beyond any strain, so it may no longer have the structure that is named."]}, "run_times": ["structure search with the learned potential PET-MAD and D3 (163 atoms): 584 s on 16 vCPUs (AMD EPYC).", "r²SCAN+rVV10 potentials and edges of a bulk crystal in our DFT code (4 atoms): 7 s on 16 vCPUs (Intel Xeon).", "HSE06 band edges of a bulk crystal in our DFT code (4 atoms): 9 s on 16 vCPUs (AMD EPYC).", "r²SCAN+rVV10 relaxation of a slab in our DFT code, 5 runs (75 to 163 atoms): 163 to 1,192 s each on 16 vCPUs (AMD EPYC, Intel Xeon).", "r²SCAN+rVV10 single point of a slab in our DFT code, 5 runs (75 to 163 atoms): 97 to 957 s each on 16 vCPUs (Intel Xeon)."]}